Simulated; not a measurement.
{"series": "Thermal ALD on Mo(111) from Mo((CH3)3CN)2(N(CH3)2)2", "what_changes": "the co-reactant", "about": "These values are gathered from the members' own records, and the series may have further members that aren't given here. A pair of members is compared in the methods that have both. The methods disagree on it if two put it in opposite orders, each by more than any stated margin, and it's otherwise too close to tell if one is within that margin. Signs are counted likewise. A percentage is null where the mean size is within the margin. Agreement between methods doesn't show that they're right.", "quantities": [{"quantity": "the lowest temperature at which the film grows, limited or not, in K", "methods_and_checks": ["Our own mean-field simulations of thermal ALD on one face of the film, every 25 °C from 50 to 650 °C, with rate constants from plane-wave DFT: rev-vdW-DF2's structures and vibrations, and each functional's single points. Doses are 10 Pa of the precursor for 2 s and 100 Pa of each co-reactant for 10 s. optB88-vdW is close kin to rev-vdW-DF2, and RPBE has no dispersion, which can give a molecule a false barrier to landing. The model has only the film's own surface and buries free carbon only where a quantity says so, so it can miss the decomposition that ends a real window. It assumes that by-products never return, so that an uphill cycle can run, that a dose of Si or B limits itself, and that just one layer of a compound film can react in a cycle, and mixes freely. It also assumes that H and a co-reactant's own species don't crowd the precursor's, though in DFT's layers they do. Many windows rest on that, so a note gives rev-vdW-DF2's value with shared crowding where it differs. Each cycle has its own list of steps, whose choice can change a carbon-bearing precursor's growth hundreds of times, and decide whether there is any. A full layer can jam, since a step's products need their whole size in it, which can give a false lack of growth. Growth can be very sensitive to those sizes: making one residue 7% smaller cut one cycle's a hundredfold, and giving fragments that differ only in H their own sizes, in place of one, moved some onsets by over 200 K, in several functionals alike. Growth counts as the film's where it's near its composition, the precursor doesn't go on depositing with its residues, and no one foreign solid stays favoured, with over one atom a nm² of its foreign elements on the face, through all the doses (in unlimited growth, the precursor's) of the last cycle, or of most of the last ones where they swing. One usually is after some dose, so a real film may be impure. Growth doesn't count as self-limited where a longer dose of the precursor, or of a co-reactant with Al or Zn, was found to raise the deposit steeply, to several layers. All four functionals put every checked deposition from a halide, a carbonyl or RuO4 too far uphill, by about half of its enthalpy's mean size, so a lack of growth, or etching, may be false even where they agree. This model missed our pass mark against published processes (70% of each outcome right, and temperatures within 50 K, better than guessing their median and 75% in order). So did an earlier version, whose cases guided its changes. It ran at its own doses, on flat faces, and is fitted to no case, but wasn't built blind to any. Growth counted, self-limited or not, at any temperature that the paper tried, unless one foreign solid stayed favoured. The figures are rev-vdW-DF2's. Its new cases are too few for a pass. Of 6 processes that grew the metal, it grew it in 3, but all of those are just old cases with one more dose. In 6 that grew an oxide or a nitride, it grew no metal, but nothing else either. For 7 precursors, its temperatures of decomposition were a mean 219 K from the published ones (42% of the absolute temperature; +162 K with its sign), or 120 K (23%; +40 K) if their carbon can become graphite, against 85 K for guessing their median. Many of the published ones are only upper bounds, and one is disputed. On the old cases, which are no test of the changes, it grew the metal in 19 of the 24 that did (RPBE in 4, and rev-vdW-DF2 in 2 if every adsorbate crowds every other), and wrongly in 3 of the 11 that didn't. It was off by 78 K (16%; +58 K) in 18 lowest reported temperatures of growth, against 47 K for guessing, and by 267 K (50%; +255 K) in 8 of decomposition, or 126 K (24%; +37 K) with graphite, against 86 K. Temperatures outside 50 to 650 °C count as those ends, and without graphite 9 of the 15 precursors didn't decompose below 650 °C. Most of the processes that grew the metal burn the ligands of Ru, Rh or Ir, and none confirms the model's growth from a chloride, or of a silicide or an aluminide. The model also missed our pass mark on published processes for Co, Cu, Ni, Pt, W and four nitrides, with no silicide or aluminide among them. They were listed beforehand, but the model was then changed after runs on closely related cycles, and a few weren't calculated. In rev-vdW-DF2 it grew the metal in 13 of 15 that did (7 if every adsorbate crowds every other, and 4 in RPBE), though two of those were only a Cu precursor's own decomposition. The count stayed at 13 until more of nitrogen's steps were added, which made it 14, but that came after these results had been seen, so the gain is no test. It grew the metal in just 2 of 12 more that had been set aside as poorer tests. It grew a conducting nitride in 2 of 10 that did, and only from 450 °C. Of 28 that gave an oxide, another nitride or nothing, it wrongly grew the conductor in 11 (4 with that crowding), and nothing in 14. With O₂ or O₃ as the only co-reactant, all 12 processes of Co, Cu, Ni and W really gave oxides, but it gave the metal in 7. It was off by a mean 122 K (23% of the absolute temperature; +89 K with its sign) in 11 lowest reported temperatures of growth, most of all on the nitrides, against 79 K for guessing their median. In 11 temperatures of decomposition, many only bounds and none on Cu or Ni, it was off by 264 K (51%; +264 K), or 135 K (26%; +84 K) with graphite, against 66 K. Those figures count as 650 °C the 2 that didn't grow below that, and the 7 that didn't decompose (1 with graphite)."], "members": [{"member": "Al(CH3)3", "note": "None up to 923 K in rev-vdW-DF2, r²SCAN+rVV10, optB88-vdW and RPBE. The precursor's carbon has no sink in the model's main runs, so any that stays shuts the face, and limits the growth by assumption. A lack of deposition by the precursor alone, or a window's upper end, is therefore no sign that it's stable. In the other limit, if its carbon can also become graphite with no barrier, which may be too easy, the precursor alone first goes on depositing at 225 °C in rev-vdW-DF2. Only bare C atoms and chains become graphite, so any other fragments can jam the face, and delay that by over 100 K."}, {"member": "B2H6", "note": "None up to 923 K in rev-vdW-DF2, r²SCAN+rVV10, optB88-vdW and RPBE. The precursor's carbon has no sink in the model's main runs, so any that stays shuts the face, and limits the growth by assumption. A lack of deposition by the precursor alone, or a window's upper end, is therefore no sign that it's stable. In the other limit, if its carbon can also become graphite with no barrier, which may be too easy, the precursor alone first goes on depositing at 225 °C in rev-vdW-DF2. Only bare C atoms and chains become graphite, so any other fragments can jam the face, and delay that by over 100 K. Near or below the simulated amounts of B*, DFT's layers rebuild the face or react, so their saturation is unsure, and a real face may go on reacting."}, {"member": "CH3OH", "note": "None up to 923 K in rev-vdW-DF2, r²SCAN+rVV10, optB88-vdW and RPBE. The precursor's carbon has no sink in the model's main runs, so any that stays shuts the face, and limits the growth by assumption. A lack of deposition by the precursor alone, or a window's upper end, is therefore no sign that it's stable. In the other limit, if its carbon can also become graphite with no barrier, which may be too easy, the precursor alone first goes on depositing at 225 °C in rev-vdW-DF2. Only bare C atoms and chains become graphite, so any other fragments can jam the face, and delay that by over 100 K."}, {"member": "H2", "note": "None up to 923 K in rev-vdW-DF2, r²SCAN+rVV10, optB88-vdW and RPBE. The precursor's carbon has no sink in the model's main runs, so any that stays shuts the face, and limits the growth by assumption. A lack of deposition by the precursor alone, or a window's upper end, is therefore no sign that it's stable. In the other limit, if its carbon can also become graphite with no barrier, which may be too easy, the precursor alone first goes on depositing at 225 °C in rev-vdW-DF2. Only bare C atoms and chains become graphite, so any other fragments can jam the face, and delay that by over 100 K."}, {"member": "H2O", "note": "None up to 923 K in RPBE. With shared crowding, none. The cycles already deposit from 498 K in rev-vdW-DF2 (solid MoO2), 523 K in r²SCAN+rVV10 (solid MoO2) and 523 K in optB88-vdW (solid MoO2), and only the favouring of that solid keeps this from counting. How much of it would form wasn't calculated. At 375 °C rev-vdW-DF2 favours solid MoC after Mo((CH3)3CN)2(N(CH3)2)2, by 0.28 eV an atom; and MoO2 after H2O, by 0.63 eV an atom. The model keeps such atoms on top, for another dose to remove, so a real film may be less pure, or that solid. The precursor's carbon has no sink in the model's main runs, so any that stays shuts the face, and limits the growth by assumption. A lack of deposition by the precursor alone, or a window's upper end, is therefore no sign that it's stable. In the other limit, if its carbon can also become graphite with no barrier, which may be too easy, the precursor alone first goes on depositing at 225 °C in rev-vdW-DF2. Only bare C atoms and chains become graphite, so any other fragments can jam the face, and delay that by over 100 K. Near or below the simulated amounts of N* and O*, DFT's layers rebuild the face or react, so their saturation is unsure, and a real face may go on reacting.", "rev-vdW-DF2": 623.0, "r²SCAN+rVV10": 673.0, "optB88-vdW": 648.0}, {"member": "HCOOH", "note": "None up to 923 K in RPBE. With shared crowding, none. The cycles already deposit from 498 K in rev-vdW-DF2 (solid Mo2C), 523 K in r²SCAN+rVV10 (solid MoC) and 448 K in optB88-vdW (solid MoO2), and only the favouring of that solid keeps this from counting. How much of it would form wasn't calculated. The precursor's carbon has no sink in the model's main runs, so any that stays shuts the face, and limits the growth by assumption. A lack of deposition by the precursor alone, or a window's upper end, is therefore no sign that it's stable. In the other limit, if its carbon can also become graphite with no barrier, which may be too easy, the precursor alone first goes on depositing at 225 °C in rev-vdW-DF2. Only bare C atoms and chains become graphite, so any other fragments can jam the face, and delay that by over 100 K. At 225 to 250 °C in optB88-vdW the cycles don't settle, but swing, and their mean is given. Such swings need the model's uniform layer, and may not be real. Near or below the simulated amounts of N* and O*, DFT's layers rebuild the face or react, so their saturation is unsure, and a real face may go on reacting.", "rev-vdW-DF2": 823.0, "r²SCAN+rVV10": 823.0, "optB88-vdW": 873.0}, {"member": "N2H4", "note": "None up to 923 K in rev-vdW-DF2, r²SCAN+rVV10, optB88-vdW and RPBE. The cycles already deposit from 898 K in optB88-vdW (solid Mo2C), and only the favouring of that solid keeps this from counting. How much of it would form wasn't calculated. The precursor's carbon has no sink in the model's main runs, so any that stays shuts the face, and limits the growth by assumption. A lack of deposition by the precursor alone, or a window's upper end, is therefore no sign that it's stable. In the other limit, if its carbon can also become graphite with no barrier, which may be too easy, the precursor alone first goes on depositing at 225 °C in rev-vdW-DF2. Only bare C atoms and chains become graphite, so any other fragments can jam the face, and delay that by over 100 K. Near or below the simulated amounts of N*, DFT's layers rebuild the face or react, so their saturation is unsure, and a real face may go on reacting."}, {"member": "NH3", "note": "None up to 923 K in rev-vdW-DF2, r²SCAN+rVV10, optB88-vdW and RPBE. The precursor's carbon has no sink in the model's main runs, so any that stays shuts the face, and limits the growth by assumption. A lack of deposition by the precursor alone, or a window's upper end, is therefore no sign that it's stable. In the other limit, if its carbon can also become graphite with no barrier, which may be too easy, the precursor alone first goes on depositing at 225 °C in rev-vdW-DF2. Only bare C atoms and chains become graphite, so any other fragments can jam the face, and delay that by over 100 K. Near or below the simulated amounts of N*, DFT's layers rebuild the face or react, so their saturation is unsure, and a real face may go on reacting."}, {"member": "O2", "note": "None up to 923 K in RPBE. With shared crowding, none. At 425 °C rev-vdW-DF2 favours solid MoC after Mo((CH3)3CN)2(N(CH3)2)2, by 0.26 eV an atom; and MoO2 after O2, by 1.49 eV an atom. The model keeps such atoms on top, for another dose to remove, so a real film may be less pure, or that solid. With O2 or O3 alone, all 12 checked published processes of Co, Cu, Ni and W gave oxides, which can't grow in these cycles, so the growth of metallic Mo is probably false. The precursor's carbon has no sink in the model's main runs, so any that stays shuts the face, and limits the growth by assumption. A lack of deposition by the precursor alone, or a window's upper end, is therefore no sign that it's stable. In the other limit, if its carbon can also become graphite with no barrier, which may be too easy, the precursor alone first goes on depositing at 225 °C in rev-vdW-DF2. Only bare C atoms and chains become graphite, so any other fragments can jam the face, and delay that by over 100 K. MoO3 leaves as fast as its vapour pressure in the model allows at 625 to 650 °C in rev-vdW-DF2; 350 °C in RPBE. That rate is an upper bound, and the pressure can be several powers of ten off, so any etching, onset or end of growth there is unsure. Up to 400 °C the film is etched as MoO3 in only some functionals (350 °C in RPBE), so that may be their error. At 350 °C that gas's vapour pressure is about 1e-16 Pa in rev-vdW-DF2, 1e-20 Pa in r²SCAN+rVV10, 1e-17 Pa in optB88-vdW and 1e-5 Pa in RPBE. Near or below the simulated amounts of O*, DFT's layers rebuild the face or react, so their saturation is unsure, and a real face may go on reacting.", "rev-vdW-DF2": 698.0, "r²SCAN+rVV10": 748.0, "optB88-vdW": 698.0}, {"member": "O2 and then H2", "note": "None up to 923 K in RPBE. With shared crowding, 898 K. At 400 °C rev-vdW-DF2 favours solid MoC after Mo((CH3)3CN)2(N(CH3)2)2, by 0.28 eV an atom; and MoO2 after O2, by 1.51 eV an atom. The model keeps such atoms on top, for another dose to remove, so a real film may be less pure, or that solid. The precursor's carbon has no sink in the model's main runs, so any that stays shuts the face, and limits the growth by assumption. A lack of deposition by the precursor alone, or a window's upper end, is therefore no sign that it's stable. In the other limit, if its carbon can also become graphite with no barrier, which may be too easy, the precursor alone first goes on depositing at 225 °C in rev-vdW-DF2. Only bare C atoms and chains become graphite, so any other fragments can jam the face, and delay that by over 100 K. MoO3 leaves as fast as its vapour pressure in the model allows at 625 to 650 °C in rev-vdW-DF2; 300 to 375 °C in RPBE. That rate is an upper bound, and the pressure can be several powers of ten off, so any etching, onset or end of growth there is unsure. At 325 °C in RPBE the cycles don't settle, but swing, and their mean is given. Such swings need the model's uniform layer, and may not be real. Up to 400 °C the film is etched as MoO3 in only some functionals (325 to 400 °C in RPBE), so that may be their error. At 325 °C that gas's vapour pressure is about 1e-17 Pa in rev-vdW-DF2, 1e-21 Pa in r²SCAN+rVV10, 1e-19 Pa in optB88-vdW and 1e-6 Pa in RPBE. Near or below the simulated amounts of O*, DFT's layers rebuild the face or react, so their saturation is unsure, and a real face may go on reacting.", "rev-vdW-DF2": 648.0, "r²SCAN+rVV10": 648.0, "optB88-vdW": 698.0}, {"member": "O3", "note": "None up to 923 K in RPBE. With shared crowding, none. At 425 °C rev-vdW-DF2 favours solid MoC after Mo((CH3)3CN)2(N(CH3)2)2, by 0.26 eV an atom; and MoO2 after O3, by 1.50 eV an atom. The model keeps such atoms on top, for another dose to remove, so a real film may be less pure, or that solid. With O2 or O3 alone, all 12 checked published processes of Co, Cu, Ni and W gave oxides, which can't grow in these cycles, so the growth of metallic Mo is probably false. The precursor's carbon has no sink in the model's main runs, so any that stays shuts the face, and limits the growth by assumption. A lack of deposition by the precursor alone, or a window's upper end, is therefore no sign that it's stable. In the other limit, if its carbon can also become graphite with no barrier, which may be too easy, the precursor alone first goes on depositing at 225 °C in rev-vdW-DF2. Only bare C atoms and chains become graphite, so any other fragments can jam the face, and delay that by over 100 K. MoO3 leaves as fast as its vapour pressure in the model allows at 625 to 650 °C in rev-vdW-DF2; 350 °C in RPBE. That rate is an upper bound, and the pressure can be several powers of ten off, so any etching, onset or end of growth there is unsure. Up to 400 °C the film is etched as MoO3 in only some functionals (350 °C in RPBE), so that may be their error. At 350 °C that gas's vapour pressure is about 1e-16 Pa in rev-vdW-DF2, 1e-20 Pa in r²SCAN+rVV10, 1e-17 Pa in optB88-vdW and 1e-5 Pa in RPBE. Near or below the simulated amounts of O*, DFT's layers rebuild the face or react, so their saturation is unsure, and a real face may go on reacting.", "rev-vdW-DF2": 698.0, "r²SCAN+rVV10": 748.0, "optB88-vdW": 698.0}, {"member": "O3 and then H2", "note": "None up to 923 K in RPBE. With shared crowding, 898 K. At 400 °C rev-vdW-DF2 favours solid MoC after Mo((CH3)3CN)2(N(CH3)2)2, by 0.28 eV an atom; and MoO2 after O3, by 1.52 eV an atom. The model keeps such atoms on top, for another dose to remove, so a real film may be less pure, or that solid. The precursor's carbon has no sink in the model's main runs, so any that stays shuts the face, and limits the growth by assumption. A lack of deposition by the precursor alone, or a window's upper end, is therefore no sign that it's stable. In the other limit, if its carbon can also become graphite with no barrier, which may be too easy, the precursor alone first goes on depositing at 225 °C in rev-vdW-DF2. Only bare C atoms and chains become graphite, so any other fragments can jam the face, and delay that by over 100 K. MoO3 leaves as fast as its vapour pressure in the model allows at 625 to 650 °C in rev-vdW-DF2; 300 to 375 °C in RPBE. That rate is an upper bound, and the pressure can be several powers of ten off, so any etching, onset or end of growth there is unsure. At 325 °C in RPBE the cycles don't settle, but swing, and their mean is given. Such swings need the model's uniform layer, and may not be real. Up to 400 °C the film is etched as MoO3 in only some functionals (325 to 400 °C in RPBE), so that may be their error. At 325 °C that gas's vapour pressure is about 1e-17 Pa in rev-vdW-DF2, 1e-21 Pa in r²SCAN+rVV10, 1e-19 Pa in optB88-vdW and 1e-6 Pa in RPBE. Near or below the simulated amounts of O*, DFT's layers rebuild the face or react, so their saturation is unsure, and a real face may go on reacting.", "rev-vdW-DF2": 648.0, "r²SCAN+rVV10": 648.0, "optB88-vdW": 698.0}, {"member": "Si2H6", "note": "None up to 923 K in rev-vdW-DF2, r²SCAN+rVV10, optB88-vdW and RPBE. The precursor's carbon has no sink in the model's main runs, so any that stays shuts the face, and limits the growth by assumption. A lack of deposition by the precursor alone, or a window's upper end, is therefore no sign that it's stable. In the other limit, if its carbon can also become graphite with no barrier, which may be too easy, the precursor alone first goes on depositing at 225 °C in rev-vdW-DF2. Only bare C atoms and chains become graphite, so any other fragments can jam the face, and delay that by over 100 K."}, {"member": "SiH4", "note": "None up to 923 K in rev-vdW-DF2, r²SCAN+rVV10, optB88-vdW and RPBE. The precursor's carbon has no sink in the model's main runs, so any that stays shuts the face, and limits the growth by assumption. A lack of deposition by the precursor alone, or a window's upper end, is therefore no sign that it's stable. In the other limit, if its carbon can also become graphite with no barrier, which may be too easy, the precursor alone first goes on depositing at 225 °C in rev-vdW-DF2. Only bare C atoms and chains become graphite, so any other fragments can jam the face, and delay that by over 100 K."}], "agreement": {"margin": 25.0, "all methods": {"on_each_member's_sign": {"agree": 6, "disagree": 0}, "on_each_pair's_order": {"agree": 7, "disagree": 0, "too_close_to_tell": 8}}, "r²SCAN+rVV10 against rev-vdW-DF2": {"on_each_member's_sign": {"agree": 6, "disagree": 0}, "on_each_pair's_order": {"agree": 11, "disagree": 0, "too_close_to_tell": 4}, "mean_difference": 25.0, "mean_absolute_difference_as_percent_of_the_mean_size": 3.6, "mean_absolute_difference_in_changes_between_members_as_percent_of_their_mean_size": 37.5}, "optB88-vdW against rev-vdW-DF2": {"on_each_member's_sign": {"agree": 6, "disagree": 0}, "on_each_pair's_order": {"agree": 7, "disagree": 0, "too_close_to_tell": 8}, "mean_difference": 29.2, "mean_absolute_difference_as_percent_of_the_mean_size": 4.2, "mean_absolute_difference_in_changes_between_members_as_percent_of_their_mean_size": 35.4}}}, {"quantity": "the width of the film's window of self-limited growth up to 400 °C, in K (25 for each temperature in it)", "methods_and_checks": ["Our own mean-field simulations of thermal ALD on one face of the film, every 25 °C from 50 to 650 °C, with rate constants from plane-wave DFT: rev-vdW-DF2's structures and vibrations, and each functional's single points. Doses are 10 Pa of the precursor for 2 s and 100 Pa of each co-reactant for 10 s. optB88-vdW is close kin to rev-vdW-DF2, and RPBE has no dispersion, which can give a molecule a false barrier to landing. The model has only the film's own surface and buries free carbon only where a quantity says so, so it can miss the decomposition that ends a real window. It assumes that by-products never return, so that an uphill cycle can run, that a dose of Si or B limits itself, and that just one layer of a compound film can react in a cycle, and mixes freely. It also assumes that H and a co-reactant's own species don't crowd the precursor's, though in DFT's layers they do. Many windows rest on that, so a note gives rev-vdW-DF2's value with shared crowding where it differs. Each cycle has its own list of steps, whose choice can change a carbon-bearing precursor's growth hundreds of times, and decide whether there is any. A full layer can jam, since a step's products need their whole size in it, which can give a false lack of growth. Growth can be very sensitive to those sizes: making one residue 7% smaller cut one cycle's a hundredfold, and giving fragments that differ only in H their own sizes, in place of one, moved some onsets by over 200 K, in several functionals alike. Growth counts as the film's where it's near its composition, the precursor doesn't go on depositing with its residues, and no one foreign solid stays favoured, with over one atom a nm² of its foreign elements on the face, through all the doses (in unlimited growth, the precursor's) of the last cycle, or of most of the last ones where they swing. One usually is after some dose, so a real film may be impure. Growth doesn't count as self-limited where a longer dose of the precursor, or of a co-reactant with Al or Zn, was found to raise the deposit steeply, to several layers. All four functionals put every checked deposition from a halide, a carbonyl or RuO4 too far uphill, by about half of its enthalpy's mean size, so a lack of growth, or etching, may be false even where they agree. This model missed our pass mark against published processes (70% of each outcome right, and temperatures within 50 K, better than guessing their median and 75% in order). So did an earlier version, whose cases guided its changes. It ran at its own doses, on flat faces, and is fitted to no case, but wasn't built blind to any. Growth counted, self-limited or not, at any temperature that the paper tried, unless one foreign solid stayed favoured. The figures are rev-vdW-DF2's. Its new cases are too few for a pass. Of 6 processes that grew the metal, it grew it in 3, but all of those are just old cases with one more dose. In 6 that grew an oxide or a nitride, it grew no metal, but nothing else either. For 7 precursors, its temperatures of decomposition were a mean 219 K from the published ones (42% of the absolute temperature; +162 K with its sign), or 120 K (23%; +40 K) if their carbon can become graphite, against 85 K for guessing their median. Many of the published ones are only upper bounds, and one is disputed. On the old cases, which are no test of the changes, it grew the metal in 19 of the 24 that did (RPBE in 4, and rev-vdW-DF2 in 2 if every adsorbate crowds every other), and wrongly in 3 of the 11 that didn't. It was off by 78 K (16%; +58 K) in 18 lowest reported temperatures of growth, against 47 K for guessing, and by 267 K (50%; +255 K) in 8 of decomposition, or 126 K (24%; +37 K) with graphite, against 86 K. Temperatures outside 50 to 650 °C count as those ends, and without graphite 9 of the 15 precursors didn't decompose below 650 °C. Most of the processes that grew the metal burn the ligands of Ru, Rh or Ir, and none confirms the model's growth from a chloride, or of a silicide or an aluminide. The model also missed our pass mark on published processes for Co, Cu, Ni, Pt, W and four nitrides, with no silicide or aluminide among them. They were listed beforehand, but the model was then changed after runs on closely related cycles, and a few weren't calculated. In rev-vdW-DF2 it grew the metal in 13 of 15 that did (7 if every adsorbate crowds every other, and 4 in RPBE), though two of those were only a Cu precursor's own decomposition. The count stayed at 13 until more of nitrogen's steps were added, which made it 14, but that came after these results had been seen, so the gain is no test. It grew the metal in just 2 of 12 more that had been set aside as poorer tests. It grew a conducting nitride in 2 of 10 that did, and only from 450 °C. Of 28 that gave an oxide, another nitride or nothing, it wrongly grew the conductor in 11 (4 with that crowding), and nothing in 14. With O₂ or O₃ as the only co-reactant, all 12 processes of Co, Cu, Ni and W really gave oxides, but it gave the metal in 7. It was off by a mean 122 K (23% of the absolute temperature; +89 K with its sign) in 11 lowest reported temperatures of growth, most of all on the nitrides, against 79 K for guessing their median. In 11 temperatures of decomposition, many only bounds and none on Cu or Ni, it was off by 264 K (51%; +264 K), or 135 K (26%; +84 K) with graphite, against 66 K. Those figures count as 650 °C the 2 that didn't grow below that, and the 7 that didn't decompose (1 with graphite)."], "members": [{"member": "Al(CH3)3", "note": "The precursor's carbon has no sink in the model's main runs, so any that stays shuts the face, and limits the growth by assumption. A lack of deposition by the precursor alone, or a window's upper end, is therefore no sign that it's stable. In the other limit, if its carbon can also become graphite with no barrier, which may be too easy, the precursor alone first goes on depositing at 225 °C in rev-vdW-DF2. Only bare C atoms and chains become graphite, so any other fragments can jam the face, and delay that by over 100 K.", "rev-vdW-DF2": 0.0, "r²SCAN+rVV10": 0.0, "optB88-vdW": 0.0, "RPBE": 0.0}, {"member": "B2H6", "note": "The precursor's carbon has no sink in the model's main runs, so any that stays shuts the face, and limits the growth by assumption. A lack of deposition by the precursor alone, or a window's upper end, is therefore no sign that it's stable. In the other limit, if its carbon can also become graphite with no barrier, which may be too easy, the precursor alone first goes on depositing at 225 °C in rev-vdW-DF2. Only bare C atoms and chains become graphite, so any other fragments can jam the face, and delay that by over 100 K. Near or below the simulated amounts of B*, DFT's layers rebuild the face or react, so their saturation is unsure, and a real face may go on reacting.", "rev-vdW-DF2": 0.0, "r²SCAN+rVV10": 0.0, "optB88-vdW": 0.0, "RPBE": 0.0}, {"member": "CH3OH", "note": "The precursor's carbon has no sink in the model's main runs, so any that stays shuts the face, and limits the growth by assumption. A lack of deposition by the precursor alone, or a window's upper end, is therefore no sign that it's stable. In the other limit, if its carbon can also become graphite with no barrier, which may be too easy, the precursor alone first goes on depositing at 225 °C in rev-vdW-DF2. Only bare C atoms and chains become graphite, so any other fragments can jam the face, and delay that by over 100 K.", "rev-vdW-DF2": 0.0, "r²SCAN+rVV10": 0.0, "optB88-vdW": 0.0, "RPBE": 0.0}, {"member": "H2", "note": "The precursor's carbon has no sink in the model's main runs, so any that stays shuts the face, and limits the growth by assumption. A lack of deposition by the precursor alone, or a window's upper end, is therefore no sign that it's stable. In the other limit, if its carbon can also become graphite with no barrier, which may be too easy, the precursor alone first goes on depositing at 225 °C in rev-vdW-DF2. Only bare C atoms and chains become graphite, so any other fragments can jam the face, and delay that by over 100 K.", "rev-vdW-DF2": 0.0, "r²SCAN+rVV10": 0.0, "optB88-vdW": 0.0, "RPBE": 0.0}, {"member": "H2O", "note": "With shared crowding, 0 K. The precursor's own deposition leaves 0 K of rev-vdW-DF2's window if its carbon can also become graphite with no barrier. At 375 °C rev-vdW-DF2 favours solid MoC after Mo((CH3)3CN)2(N(CH3)2)2, by 0.28 eV an atom; and MoO2 after H2O, by 0.63 eV an atom. The model keeps such atoms on top, for another dose to remove, so a real film may be less pure, or that solid. The precursor's carbon has no sink in the model's main runs, so any that stays shuts the face, and limits the growth by assumption. A lack of deposition by the precursor alone, or a window's upper end, is therefore no sign that it's stable. In the other limit, if its carbon can also become graphite with no barrier, which may be too easy, the precursor alone first goes on depositing at 225 °C in rev-vdW-DF2. Only bare C atoms and chains become graphite, so any other fragments can jam the face, and delay that by over 100 K. Near or below the simulated amounts of N* and O*, DFT's layers rebuild the face or react, so their saturation is unsure, and a real face may go on reacting.", "rev-vdW-DF2": 75.0, "r²SCAN+rVV10": 25.0, "optB88-vdW": 50.0, "RPBE": 0.0}, {"member": "HCOOH", "note": "The precursor's carbon has no sink in the model's main runs, so any that stays shuts the face, and limits the growth by assumption. A lack of deposition by the precursor alone, or a window's upper end, is therefore no sign that it's stable. In the other limit, if its carbon can also become graphite with no barrier, which may be too easy, the precursor alone first goes on depositing at 225 °C in rev-vdW-DF2. Only bare C atoms and chains become graphite, so any other fragments can jam the face, and delay that by over 100 K. At 225 to 250 °C in optB88-vdW the cycles don't settle, but swing, and their mean is given. Such swings need the model's uniform layer, and may not be real. Near or below the simulated amounts of N* and O*, DFT's layers rebuild the face or react, so their saturation is unsure, and a real face may go on reacting.", "rev-vdW-DF2": 0.0, "r²SCAN+rVV10": 0.0, "optB88-vdW": 0.0, "RPBE": 0.0}, {"member": "N2H4", "note": "The precursor's carbon has no sink in the model's main runs, so any that stays shuts the face, and limits the growth by assumption. A lack of deposition by the precursor alone, or a window's upper end, is therefore no sign that it's stable. In the other limit, if its carbon can also become graphite with no barrier, which may be too easy, the precursor alone first goes on depositing at 225 °C in rev-vdW-DF2. Only bare C atoms and chains become graphite, so any other fragments can jam the face, and delay that by over 100 K. Near or below the simulated amounts of N*, DFT's layers rebuild the face or react, so their saturation is unsure, and a real face may go on reacting.", "rev-vdW-DF2": 0.0, "r²SCAN+rVV10": 0.0, "optB88-vdW": 0.0, "RPBE": 0.0}, {"member": "NH3", "note": "The precursor's carbon has no sink in the model's main runs, so any that stays shuts the face, and limits the growth by assumption. A lack of deposition by the precursor alone, or a window's upper end, is therefore no sign that it's stable. In the other limit, if its carbon can also become graphite with no barrier, which may be too easy, the precursor alone first goes on depositing at 225 °C in rev-vdW-DF2. Only bare C atoms and chains become graphite, so any other fragments can jam the face, and delay that by over 100 K. Near or below the simulated amounts of N*, DFT's layers rebuild the face or react, so their saturation is unsure, and a real face may go on reacting.", "rev-vdW-DF2": 0.0, "r²SCAN+rVV10": 0.0, "optB88-vdW": 0.0, "RPBE": 0.0}, {"member": "O2", "note": "With O2 or O3 alone, all 12 checked published processes of Co, Cu, Ni and W gave oxides, which can't grow in these cycles, so the growth of metallic Mo is probably false. The precursor's carbon has no sink in the model's main runs, so any that stays shuts the face, and limits the growth by assumption. A lack of deposition by the precursor alone, or a window's upper end, is therefore no sign that it's stable. In the other limit, if its carbon can also become graphite with no barrier, which may be too easy, the precursor alone first goes on depositing at 225 °C in rev-vdW-DF2. Only bare C atoms and chains become graphite, so any other fragments can jam the face, and delay that by over 100 K. MoO3 leaves as fast as its vapour pressure in the model allows at 625 to 650 °C in rev-vdW-DF2; 350 °C in RPBE. That rate is an upper bound, and the pressure can be several powers of ten off, so any etching, onset or end of growth there is unsure. Up to 400 °C the film is etched as MoO3 in only some functionals (350 °C in RPBE), so that may be their error. At 350 °C that gas's vapour pressure is about 1e-16 Pa in rev-vdW-DF2, 1e-20 Pa in r²SCAN+rVV10, 1e-17 Pa in optB88-vdW and 1e-5 Pa in RPBE. Near or below the simulated amounts of O*, DFT's layers rebuild the face or react, so their saturation is unsure, and a real face may go on reacting.", "rev-vdW-DF2": 0.0, "r²SCAN+rVV10": 0.0, "optB88-vdW": 0.0, "RPBE": 0.0}, {"member": "O2 and then H2", "note": "With shared crowding, 0 K. The precursor's own deposition leaves 0 K of rev-vdW-DF2's window if its carbon can also become graphite with no barrier. At 400 °C rev-vdW-DF2 favours solid MoC after Mo((CH3)3CN)2(N(CH3)2)2, by 0.28 eV an atom; and MoO2 after O2, by 1.51 eV an atom. The model keeps such atoms on top, for another dose to remove, so a real film may be less pure, or that solid. The precursor's carbon has no sink in the model's main runs, so any that stays shuts the face, and limits the growth by assumption. A lack of deposition by the precursor alone, or a window's upper end, is therefore no sign that it's stable. In the other limit, if its carbon can also become graphite with no barrier, which may be too easy, the precursor alone first goes on depositing at 225 °C in rev-vdW-DF2. Only bare C atoms and chains become graphite, so any other fragments can jam the face, and delay that by over 100 K. MoO3 leaves as fast as its vapour pressure in the model allows at 625 to 650 °C in rev-vdW-DF2; 300 to 375 °C in RPBE. That rate is an upper bound, and the pressure can be several powers of ten off, so any etching, onset or end of growth there is unsure. At 325 °C in RPBE the cycles don't settle, but swing, and their mean is given. Such swings need the model's uniform layer, and may not be real. Up to 400 °C the film is etched as MoO3 in only some functionals (325 to 400 °C in RPBE), so that may be their error. At 325 °C that gas's vapour pressure is about 1e-17 Pa in rev-vdW-DF2, 1e-21 Pa in r²SCAN+rVV10, 1e-19 Pa in optB88-vdW and 1e-6 Pa in RPBE. Near or below the simulated amounts of O*, DFT's layers rebuild the face or react, so their saturation is unsure, and a real face may go on reacting.", "rev-vdW-DF2": 50.0, "r²SCAN+rVV10": 50.0, "optB88-vdW": 0.0, "RPBE": 0.0}, {"member": "O3", "note": "With O2 or O3 alone, all 12 checked published processes of Co, Cu, Ni and W gave oxides, which can't grow in these cycles, so the growth of metallic Mo is probably false. The precursor's carbon has no sink in the model's main runs, so any that stays shuts the face, and limits the growth by assumption. A lack of deposition by the precursor alone, or a window's upper end, is therefore no sign that it's stable. In the other limit, if its carbon can also become graphite with no barrier, which may be too easy, the precursor alone first goes on depositing at 225 °C in rev-vdW-DF2. Only bare C atoms and chains become graphite, so any other fragments can jam the face, and delay that by over 100 K. MoO3 leaves as fast as its vapour pressure in the model allows at 625 to 650 °C in rev-vdW-DF2; 350 °C in RPBE. That rate is an upper bound, and the pressure can be several powers of ten off, so any etching, onset or end of growth there is unsure. Up to 400 °C the film is etched as MoO3 in only some functionals (350 °C in RPBE), so that may be their error. At 350 °C that gas's vapour pressure is about 1e-16 Pa in rev-vdW-DF2, 1e-20 Pa in r²SCAN+rVV10, 1e-17 Pa in optB88-vdW and 1e-5 Pa in RPBE. Near or below the simulated amounts of O*, DFT's layers rebuild the face or react, so their saturation is unsure, and a real face may go on reacting.", "rev-vdW-DF2": 0.0, "r²SCAN+rVV10": 0.0, "optB88-vdW": 0.0, "RPBE": 0.0}, {"member": "O3 and then H2", "note": "With shared crowding, 0 K. The precursor's own deposition leaves 0 K of rev-vdW-DF2's window if its carbon can also become graphite with no barrier. At 400 °C rev-vdW-DF2 favours solid MoC after Mo((CH3)3CN)2(N(CH3)2)2, by 0.28 eV an atom; and MoO2 after O3, by 1.52 eV an atom. The model keeps such atoms on top, for another dose to remove, so a real film may be less pure, or that solid. The precursor's carbon has no sink in the model's main runs, so any that stays shuts the face, and limits the growth by assumption. A lack of deposition by the precursor alone, or a window's upper end, is therefore no sign that it's stable. In the other limit, if its carbon can also become graphite with no barrier, which may be too easy, the precursor alone first goes on depositing at 225 °C in rev-vdW-DF2. Only bare C atoms and chains become graphite, so any other fragments can jam the face, and delay that by over 100 K. MoO3 leaves as fast as its vapour pressure in the model allows at 625 to 650 °C in rev-vdW-DF2; 300 to 375 °C in RPBE. That rate is an upper bound, and the pressure can be several powers of ten off, so any etching, onset or end of growth there is unsure. At 325 °C in RPBE the cycles don't settle, but swing, and their mean is given. Such swings need the model's uniform layer, and may not be real. Up to 400 °C the film is etched as MoO3 in only some functionals (325 to 400 °C in RPBE), so that may be their error. At 325 °C that gas's vapour pressure is about 1e-17 Pa in rev-vdW-DF2, 1e-21 Pa in r²SCAN+rVV10, 1e-19 Pa in optB88-vdW and 1e-6 Pa in RPBE. Near or below the simulated amounts of O*, DFT's layers rebuild the face or react, so their saturation is unsure, and a real face may go on reacting.", "rev-vdW-DF2": 50.0, "r²SCAN+rVV10": 50.0, "optB88-vdW": 0.0, "RPBE": 0.0}, {"member": "Si2H6", "note": "The precursor's carbon has no sink in the model's main runs, so any that stays shuts the face, and limits the growth by assumption. A lack of deposition by the precursor alone, or a window's upper end, is therefore no sign that it's stable. In the other limit, if its carbon can also become graphite with no barrier, which may be too easy, the precursor alone first goes on depositing at 225 °C in rev-vdW-DF2. Only bare C atoms and chains become graphite, so any other fragments can jam the face, and delay that by over 100 K.", "rev-vdW-DF2": 0.0, "r²SCAN+rVV10": 0.0, "optB88-vdW": 0.0, "RPBE": 0.0}, {"member": "SiH4", "note": "The precursor's carbon has no sink in the model's main runs, so any that stays shuts the face, and limits the growth by assumption. A lack of deposition by the precursor alone, or a window's upper end, is therefore no sign that it's stable. In the other limit, if its carbon can also become graphite with no barrier, which may be too easy, the precursor alone first goes on depositing at 225 °C in rev-vdW-DF2. Only bare C atoms and chains become graphite, so any other fragments can jam the face, and delay that by over 100 K.", "rev-vdW-DF2": 0.0, "r²SCAN+rVV10": 0.0, "optB88-vdW": 0.0, "RPBE": 0.0}], "agreement": {"margin": 25.0, "all methods but RPBE": {"on_each_member's_sign": {"agree": 0, "disagree": 0, "too_close_to_tell": 14}, "on_each_pair's_order": {"agree": 0, "disagree": 0, "too_close_to_tell": 91}}, "all methods": {"on_each_member's_sign": {"agree": 0, "disagree": 0, "too_close_to_tell": 14}, "on_each_pair's_order": {"agree": 0, "disagree": 0, "too_close_to_tell": 91}}, "r²SCAN+rVV10 against rev-vdW-DF2": {"on_each_member's_sign": {"agree": 2, "disagree": 0, "too_close_to_tell": 12}, "on_each_pair's_order": {"agree": 22, "disagree": 0, "too_close_to_tell": 69}, "mean_difference": -3.57, "mean_absolute_difference_as_percent_of_the_mean_size": null, "mean_absolute_difference_in_changes_between_members_as_percent_of_their_mean_size": null}, "optB88-vdW against rev-vdW-DF2": {"on_each_member's_sign": {"agree": 1, "disagree": 0, "too_close_to_tell": 13}, "on_each_pair's_order": {"agree": 11, "disagree": 0, "too_close_to_tell": 80}, "mean_difference": -8.93, "mean_absolute_difference_as_percent_of_the_mean_size": null, "mean_absolute_difference_in_changes_between_members_as_percent_of_their_mean_size": null}, "RPBE against rev-vdW-DF2": {"on_each_member's_sign": {"agree": 0, "disagree": 0, "too_close_to_tell": 14}, "on_each_pair's_order": {"agree": 0, "disagree": 0, "too_close_to_tell": 91}, "mean_difference": -12.5, "mean_absolute_difference_as_percent_of_the_mean_size": null, "mean_absolute_difference_in_changes_between_members_as_percent_of_their_mean_size": null}}}]}